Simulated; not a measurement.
{"formula": "Sr2LuTaO6", "space_group": "P2_1/c", "property": "Bader charges", "method": {"name": "r²SCAN, with Bader's analysis of the density", "program": "our DFT code", "known_error": "In our tests on over 100 crystals, our DFT code's and VASP's mean charges of an element differed by 0.01 e in the median, and by about 0.3 e at most, in perchlorates, where our DFT code's match a calculation with all the electrons."}, "notes": ["A Bader charge is not an oxidation state: in a salt it's usually smaller, and in an alloy it also counts how the atoms share the space.", "Our own script averages the atoms' charges, and gives any maximum of the density on a bond between two like atoms of a non-metal or metalloid to those atoms.", "The values leave out spin–orbit coupling.", "The remaining notes are on the crystal's structure and ground state.", "In a wide-gap oxide of Ti, V, Nb, Ta, Mo or W, the gap in r²SCAN is typically 0 to 15% below the measured edge of absorption, by our tests.", "With spin–orbit coupling a gap in r²SCAN is usually too narrow, so it needn't be nearer the real one than the gap without."], "caution": "The crystal's structure or ground state is in some doubt; see the notes after the results.", "values": {"mean_charges_e": {"Sr": 1.62, "Lu": 2.18, "Ta": 3.0, "O": -1.4}, "mean_basin_volumes_Å3": {"Sr": 16.4, "Lu": 11.4, "Ta": 8.9, "O": 14.1}}, "structure": {"cell": {"a": 5.776, "b": 5.824, "c": 10.007, "beta": 125.11}, "sites": [["Sr", "4e", 0.2567, 0.0317, 0.7499], ["Lu", "2a", 0, 0, 0], ["Ta", "2d", 0.5, 0, 0.5], ["O", "4e", 0.1886, 0.0189, 0.2627], ["O", "4e", 0.2652, 0.7027, 0.038], ["O", "4e", 0.3396, 0.2262, 0.0403]], "relaxed_in": "r²SCAN", "starting_structure": "a guess, made by putting other elements into another crystal's structure, and relaxing or resizing it with learned potentials"}, "ground_state": {"method": "r²SCAN", "program": "our DFT code", "energy_above_hull_meV_per_atom": 0, "magnetic_order": "none"}, "notes_on_the_results": {"notes": ["The remaining notes are on the crystal's structure and ground state.", "Learned potentials relaxed some other structures of this formula and put them higher, and DFT didn't calculate them, so one may still be lower."]}, "run_times": {"this_property": ["Our DFT code, r²SCAN single point with Bader charges (20 atoms, 150 k-points): 12 s on 16 vCPUs (Intel Xeon)."]}}